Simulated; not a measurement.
{"material": "R-3 MgTiO₃(0001) on R-3c AlF₃(10-11)", "family": "junctions of semiconductors and insulators", "design": {"substrate": "AlF3", "film": "MgTiO3", "fit": 1}, "method": "One abrupt interface between two stoichiometric slabs in vacuum, at 0 K, with the film strained to the substrate. Indices are on the axes of each space group's standard setting. Each crystal was relaxed beforehand in r²SCAN+rVV10 in VASP. The learned potential PET-MAD ranked its faces and endings, and with D3 chose the arrangement, and but for magnetic metals and some other magnets set the film's thinning and inner displacements and each slab's far face, which DFT holds as they are. r²SCAN+rVV10 in our DFT code (PAW, 480 eV, dipole correction) relaxed up to 6 Å on each side of the interface, and the same atoms of each slab alone, for up to three pairs of endings. The values are those of the pair with the highest work of separation less the cost of its two cuts, which is the potential's less what the bare slabs gain in DFT. Band edges are those of the unstrained bulk crystals in HSE06, plus any spin–orbit shift from r²SCAN in VASP, lined up by the atoms' potentials in each slab's middle, and followed to the interface along any field there.", "check_against_measurements": {"summary": "The valence offsets were compared with published measurements on 103 pairs, whatever face was measured, and the conduction offsets on 40, many of them derived from measured gaps. They were 0.91 and 0.93 eV off (root mean square). Half of the valence offsets were within 0.38 eV, but 19 missed by over 1 eV, and the worst by 3.9 eV. Sorted afterwards, those with a face that is said to be made neutral by a partly filled plane, or with a warning of a field, did no better than predicting no change, and those with a gap of over 6 eV were about 1.2 eV off. The work and the dipole are unchecked. About a fifth of the library was added after this comparison: most of its magnets, ordered alloys and semimetals, every crystal of over 24 atoms, and those with Pr, Nd or a noble gas.", "properties": {"valence offset": {"bar": "missed, with a mean error in a change of 0.92 eV, against a bar of 0.35 and 1.76 for predicting no change", "least_change_taken_as_resolved": "0.95 eV"}, "conduction offset": {"bar": "missed, with a mean error in a change of 0.70 eV, against a bar of 0.35 and 1.42 for predicting no change", "least_change_taken_as_resolved": "0.95 eV"}}}, "known_limit": "Our DFT code often warns that a k-mesh, which is shifted off Γ, lacks the crystal's symmetry. For 107 bulk crystals with that warning, the HSE06 gaps were within 0.1 eV of VASP's. Its effect on the slabs is untested.", "warnings": ["Nothing tests how far the two crystals would react in time, or whether this interface could be grown. Other faces, endings or oxygen contents can give very different values."], "caution": "Some of these results are doubtful; see the notes after them.", "substrate": {"formula": "AlF3", "space_group": "R-3c", "lattice_lengths_A": [4.795, 4.795, 12.48], "face": "(10-11)", "cells_in_the_ending": 2, "outer_planes_before_relaxing": "F, F₂ at 0.4 Å, Al₂ at 1.0 Å, F₂ at 1.6 Å", "on_the_relaxed_bare_face": "each element's outermost atom lies at a depth of 0.0 Å for F and 1.5 Å for Al", "hse06_gap_eV": 10.75, "r2scan_rvv10_gap_without_spin_orbit_coupling_eV": 9.22, "spin_orbit_coupling_included": false, "bare_ionisation_energy_eV": 14.03, "bare_electron_affinity_eV": 3.29}, "film": {"formula": "MgTiO3", "space_group": "R-3", "lattice_lengths_A": [5.045, 5.045, 13.805], "face": "(0001)", "cells_in_the_ending": 1, "outer_planes_before_relaxing": "Mg, O₃ at 0.9 Å, Ti at 1.7 Å, Ti at 2.3 Å", "on_the_relaxed_bare_face": "each element's outermost atom lies at a depth of 0.0 Å for Mg, 0.4 Å for O and 1.3 Å for Ti", "note": "The lattice lengths are the unstrained crystal's, and the bare levels the strained film's.", "hse06_gap_eV": 5.27, "r2scan_rvv10_gap_without_spin_orbit_coupling_eV": 4.02, "spin_orbit_coupling_included": false, "bare_ionisation_energy_eV": 6.24, "bare_electron_affinity_eV": 0.97}, "fit": "2 cells of MgTiO₃(0001) on 2 of AlF₃(10-11), with [1-210] along [01-1-1], in 42.0 Å² and 160 atoms; the film is strained by +0.4% and −5.0% in the plane and +1.8% along its normal", "values": {"valence_offset_eV": 4.23, "conduction_offset_eV": -1.25, "work_of_separation_J_per_m2": 1.0, "shortest_distance_across_A": 1.8, "interface_dipole_eV": -3.57, "alignment": "straddling (type I), with the lower conduction edge in MgTiO₃ and the higher valence edge in MgTiO₃"}, "standard_errors": {}, "definitions": {"valence_offset_eV": "The film's valence edge less the substrate's.", "conduction_offset_eV": "The film's conduction edge less the substrate's.", "work_of_separation_J_per_m2": "The energy to part the interface into two relaxed slabs, with the film still strained.", "shortest_distance_across_A": "The shortest distance between an atom of the substrate and one of the film.", "interface_dipole_eV": "How far joining raises the film's levels against the substrate's, from where a common vacuum level puts them."}, "search": ["the learned potential PET-MAD, with D3's dispersion, relaxed 32 placings, and has a work of separation of 1.05 J/m² for this one", "AlF₃(10-11) is made neutral by a partly filled outer plane, and ends, before relaxing and in 2 cells of its face, in F, F₂ at 0.4 Å, Al₂ at 1.0 Å, F₂ at 1.6 Å", "MgTiO₃ ends, before relaxing and in one cell of its face, in Mg, O₃ at 0.9 Å, Ti at 1.7 Å, Ti at 2.3 Å"], "other_endings": [], "bonding": "shortest distance across 1.80 Å (O–Al, the film's atom first); contacts within 1.17 times their covalent radii and 0.7 Å of both atoms' shortest: O–Al 2.4 per nm² at 1.80 Å, Mg–F 7.1 per nm² at 1.90–2.05 Å", "structure": {"cell_A": [[-2.398, 4.384, 0.0], [-7.193, -4.384, 0.0], [0.0, 0.0, 51.84]], "symbols": "F F F Al Al F F F F F F Al Al F F F F F F Al Al F F F F F F Al Al F F F F F F Al Al F F F F F F Al Al F F F F F F Al Al F F F F F F Al Al F F F F F F Al Al F F F F F F Al Al F F F Mg O O O Ti Ti O O O Mg Mg O O O Ti Ti O O O Mg Mg O O O Ti Ti O O O Mg Mg O O O Ti Ti O O O Mg Mg O O O Ti Ti O O O Mg Mg O O O Ti Ti O O O Mg Mg O O O Ti Ti O O O Mg Mg O O O Ti Ti O O O Mg", "substrate_atoms": 80, "positions_from_the_learned_potential_A": [[-0.26, 0.2, 6.66], [-2.26, 1.26, 7.94], [-4.74, 0.97, 6.75], [-0.45, 0.78, 8.18], [-4.09, 0.77, 8.23], [-8.36, 0.07, 8.76], [-3.38, -0.69, 8.79], [-7.07, -2.06, 8.76], [-4.14, 2.03, 9.39], [-1.02, -0.01, 9.66], [-5.74, 0.1, 9.2], [-2.39, -0.95, 10.29], [-7.22, -0.69, 9.92], [-3.78, -1.84, 10.81], [-8.62, -1.73, 10.71], [-7.65, 0.57, 11.11], [-2.92, 0.54, 11.15], [-6.19, -1.5, 11.26], [-3.84, 2.89, 11.66], [-4.83, -2.39, 12.12], [-2.37, 1.99, 12.12], [-5.75, 1.09, 12.71], [-0.96, 1.09, 12.71], [-4.31, -0.97, 13.11], [-1.91, 3.41, 13.11], [-5.75, -3.03, 13.51], [-3.35, 1.35, 13.51], [-7.19, -3.93, 14.1], [-4.8, 0.45, 14.1], [-1.44, -0.45, 14.68], [-6.24, -0.45, 14.68], [-5.28, 1.87, 15.08], [-7.68, -2.51, 15.08], [-3.84, -0.19, 15.48], [-8.63, -0.19, 15.48], [-2.4, -1.09, 16.07], [-7.19, -1.09, 16.07], [-3.35, 2.4, 16.65], [-5.75, -1.99, 16.65], [-1.91, 0.34, 17.05], [-6.71, 0.34, 17.05], [-3.35, -1.72, 17.45], [-8.15, -1.72, 17.45], [-4.8, -2.62, 18.04], [-2.4, 1.76, 18.04], [-6.24, -3.52, 18.62], [-3.84, 0.86, 18.62], [-2.88, 3.19, 19.02], [-5.28, -1.2, 19.02], [-1.44, 1.13, 19.42], [-6.24, 1.13, 19.42], [-7.19, -4.16, 20.01], [-4.8, 0.23, 20.01], [-8.15, -0.68, 20.59], [-3.35, -0.68, 20.59], [-6.71, -2.74, 20.99], [-4.31, 1.65, 20.99], [-0.97, -0.39, 21.41], [-5.75, -0.41, 21.4], [-2.4, -1.31, 21.96], [-7.19, -1.32, 21.97], [-3.83, -2.22, 22.57], [-1.5, 2.2, 22.52], [-7.62, 0.1, 22.99], [-3.0, 0.09, 22.97], [-6.2, -1.97, 23.37], [-3.86, 2.45, 23.4], [-4.74, -2.84, 23.96], [-2.45, 1.5, 23.92], [-5.63, 0.79, 24.6], [-0.94, 0.55, 24.21], [-4.18, -1.47, 25.06], [-1.77, 2.86, 24.89], [-8.08, 0.78, 25.3], [-3.35, 0.84, 25.47], [-0.07, -0.04, 25.57], [-4.89, -0.1, 25.96], [-3.73, 3.32, 26.17], [-6.37, -1.08, 25.89], [-7.62, -3.15, 26.62], [-6.13, -1.93, 45.18], [-4.59, 0.85, 44.74], [-4.3, -1.97, 44.75], [-6.89, -0.27, 44.73], [-3.68, -0.48, 43.88], [-6.06, 1.02, 43.38], [-5.17, -0.37, 42.48], [-5.38, 2.54, 42.51], [-2.88, 0.87, 42.49], [-3.65, 2.47, 41.52], [-3.68, -0.41, 41.01], [-4.56, -1.97, 40.05], [-6.72, -0.52, 40.04], [-4.45, 1.21, 40.06], [-6.07, 1.01, 39.22], [-3.65, 2.52, 38.62], [-7.55, 1.12, 37.79], [-5.39, -0.33, 37.79], [-5.26, 2.32, 37.78], [-3.64, -0.44, 36.85], [-6.07, 1.05, 36.3], [-2.16, -0.51, 35.36], [-4.32, 0.94, 35.36], [-4.45, -1.71, 35.37], [-6.07, -1.92, 34.53], [-3.65, -0.4, 33.93], [-5.15, 2.58, 33.1], [-2.99, 1.13, 33.11], [-5.26, -0.6, 33.09], [-6.04, 1.03, 32.08], [-6.05, -1.83, 31.59], [-4.56, 0.98, 30.54], [-4.34, -1.93, 30.56], [-6.76, -0.22, 30.61], [-3.58, -0.4, 29.75], [-6.11, 1.11, 29.14], [-5.15, -0.06, 27.76], [-3.08, -1.75, 28.37], [-2.79, 0.92, 28.49], [-3.63, 2.52, 27.88], [-3.73, 2.46, 45.18], [-6.99, -3.53, 44.74], [-1.9, 2.41, 44.75], [-2.09, -0.27, 44.73], [-8.48, -0.48, 43.88], [-1.27, 1.02, 43.38], [-2.78, 4.01, 42.48], [-7.77, -1.85, 42.51], [-7.68, 0.87, 42.49], [-6.05, -1.92, 41.52], [-8.47, -0.41, 41.01], [-2.16, 2.42, 40.05], [-1.92, -0.52, 40.04], [-6.85, -3.17, 40.06], [-1.27, 1.01, 39.22], [-6.04, -1.86, 38.62], [-2.76, 1.12, 37.79], [-0.6, -0.33, 37.79], [-7.66, -2.06, 37.78], [-8.44, -0.44, 36.85], [-1.28, 1.05, 36.3], [-6.96, -0.51, 35.36], [-6.72, -3.44, 35.36], [-2.05, 2.67, 35.37], [-3.67, 2.47, 34.53], [-8.44, -0.4, 33.93], [-7.55, -1.81, 33.1], [-5.39, -3.26, 33.11], [-2.87, 3.78, 33.09], [-1.23, 1.02, 32.2], [-3.68, 2.5, 31.62], [-6.95, -3.42, 30.78], [-1.91, 2.43, 30.77], [-2.09, -0.27, 30.73], [-8.48, -0.44, 29.89], [-1.19, 1.12, 29.35], [-2.76, 4.03, 28.64], [-7.75, -1.72, 28.64], [-7.73, 0.97, 28.43], [-6.25, -1.96, 27.55]], "relaxed_positions_A": [[-0.26, 0.2, 6.66], [-2.26, 1.26, 7.94], [-4.74, 0.97, 6.75], [-0.45, 0.78, 8.18], [-4.09, 0.77, 8.23], [-8.36, 0.07, 8.76], [-3.38, -0.69, 8.79], [-7.07, -2.06, 8.76], [-4.14, 2.03, 9.39], [-1.02, -0.01, 9.66], [-5.74, 0.1, 9.2], [-2.39, -0.95, 10.29], [-7.22, -0.69, 9.92], [-3.78, -1.84, 10.81], [-8.62, -1.73, 10.71], [-7.65, 0.57, 11.11], [-2.92, 0.54, 11.15], [-6.19, -1.5, 11.26], [-3.84, 2.89, 11.66], [-4.83, -2.39, 12.12], [-2.37, 1.99, 12.12], [-5.75, 1.09, 12.71], [-0.96, 1.09, 12.71], [-4.31, -0.97, 13.11], [-1.91, 3.41, 13.11], [-5.75, -3.03, 13.51], [-3.35, 1.35, 13.51], [-7.19, -3.93, 14.1], [-4.8, 0.45, 14.1], [-1.44, -0.45, 14.68], [-6.24, -0.45, 14.68], [-5.28, 1.87, 15.08], [-7.68, -2.51, 15.08], [-3.84, -0.19, 15.48], [-8.63, -0.19, 15.48], [-2.4, -1.09, 16.07], [-7.19, -1.09, 16.07], [-3.35, 2.4, 16.65], [-5.75, -1.99, 16.65], [-1.91, 0.34, 17.05], [-6.71, 0.34, 17.05], [-3.35, -1.72, 17.45], [-8.15, -1.72, 17.45], [-4.8, -2.62, 18.04], [-2.4, 1.76, 18.04], [-6.24, -3.52, 18.62], [-3.84, 0.86, 18.62], [-2.88, 3.19, 19.02], [-5.28, -1.2, 19.02], [-1.44, 1.13, 19.42], [-6.24, 1.13, 19.42], [-7.19, -4.16, 20.01], [-4.8, 0.23, 20.01], [-8.15, -0.68, 20.59], [-3.35, -0.68, 20.59], [-6.71, -2.74, 20.99], [-4.31, 1.65, 20.99], [-0.97, -0.39, 21.4], [-5.75, -0.42, 21.38], [-2.4, -1.31, 21.97], [-7.19, -1.33, 21.99], [-3.83, -2.21, 22.57], [-1.49, 2.2, 22.53], [-7.61, 0.11, 22.98], [-2.98, 0.1, 22.96], [-6.19, -1.97, 23.36], [-3.86, 2.45, 23.39], [-4.74, -2.84, 23.97], [-2.45, 1.5, 23.94], [-5.63, 0.78, 24.59], [-0.95, 0.55, 24.23], [-4.18, -1.46, 25.05], [-1.78, 2.88, 24.89], [-8.08, 0.78, 25.3], [-3.35, 0.84, 25.44], [-0.07, -0.03, 25.61], [-4.9, -0.09, 25.97], [-3.71, 3.31, 26.21], [-6.36, -1.09, 25.87], [-7.62, -3.12, 26.62], [-6.14, -1.9, 45.22], [-4.6, 0.88, 44.79], [-4.31, -1.95, 44.79], [-6.9, -0.24, 44.77], [-3.7, -0.46, 43.92], [-6.07, 1.05, 43.43], [-5.19, -0.34, 42.53], [-5.39, 2.57, 42.55], [-2.89, 0.9, 42.53], [-3.66, 2.49, 41.56], [-3.69, -0.38, 41.05], [-4.57, -1.94, 40.09], [-6.73, -0.49, 40.09], [-4.46, 1.24, 40.1], [-6.08, 1.04, 39.26], [-3.66, 2.55, 38.66], [-7.56, 1.14, 37.83], [-5.4, -0.3, 37.84], [-5.27, 2.35, 37.82], [-3.65, -0.42, 36.89], [-6.08, 1.08, 36.35], [-2.17, -0.48, 35.41], [-4.33, 0.97, 35.4], [-4.46, -1.68, 35.42], [-6.08, -1.89, 34.58], [-3.66, -0.37, 33.98], [-5.17, 2.6, 33.15], [-3.0, 1.16, 33.15], [-5.27, -0.57, 33.14], [-6.06, 1.05, 32.14], [-6.07, -1.8, 31.65], [-4.57, 1.02, 30.58], [-4.36, -1.91, 30.61], [-6.77, -0.19, 30.63], [-3.59, -0.38, 29.82], [-6.13, 1.14, 29.16], [-5.19, -0.02, 27.74], [-3.1, -1.71, 28.42], [-2.82, 0.94, 28.54], [-3.66, 2.55, 27.95], [-3.74, 2.48, 45.22], [-7.0, -3.5, 44.79], [-1.91, 2.44, 44.79], [-2.1, -0.24, 44.77], [-8.49, -0.46, 43.92], [-1.28, 1.05, 43.43], [-2.79, 4.04, 42.53], [-7.79, -1.82, 42.55], [-7.69, 0.9, 42.53], [-6.06, -1.89, 41.56], [-8.48, -0.38, 41.05], [-2.17, 2.44, 40.09], [-1.94, -0.49, 40.09], [-6.86, -3.15, 40.1], [-1.28, 1.04, 39.26], [-6.05, -1.83, 38.66], [-2.77, 1.14, 37.83], [-0.61, -0.3, 37.84], [-7.67, -2.03, 37.82], [-8.45, -0.42, 36.89], [-1.29, 1.08, 36.35], [-6.97, -0.48, 35.41], [-6.73, -3.42, 35.4], [-2.06, 2.7, 35.42], [-3.68, 2.5, 34.58], [-8.45, -0.37, 33.98], [-7.56, -1.78, 33.15], [-5.4, -3.23, 33.15], [-2.88, 3.81, 33.14], [-1.24, 1.05, 32.26], [-3.69, 2.52, 31.68], [-6.97, -3.38, 30.82], [-1.93, 2.47, 30.81], [-2.1, -0.24, 30.79], [-8.49, -0.4, 29.92], [-1.22, 1.16, 29.39], [-2.78, 4.07, 28.68], [-7.79, -1.7, 28.66], [-7.75, 1.02, 28.47], [-6.27, -1.91, 27.59]], "largest_force_eV_per_A": 0.06}, "notes_on_the_results": {"warnings": ["AlF₃'s bare levels, and so the dipole, are those of its partly filled plane, and may be far from a real surface's. So may the line-up, where the crystals hardly bond.", "In the slab of MgTiO₃, the elements' potentials have shifted from the bulk's by amounts that differ by 0.25 eV, and their mean places its edges.", "Alone, the slab of AlF₃ has rearranged, moving an atom of F by 1.6 Å. Its bare levels are that slab's, and the work is measured against it."]}, "run_times": ["structure search with the learned potential PET-MAD and D3 (160 atoms): 784 s on 16 vCPUs (AMD EPYC).", "r²SCAN+rVV10 potentials and edges of a bulk crystal in our DFT code, 2 runs (8 to 10 atoms): 5 to 9 s each on 16 vCPUs (AMD EPYC).", "HSE06 band edges of a bulk crystal in our DFT code, 2 runs (8 to 10 atoms): 7 to 10 s each on 16 vCPUs (AMD EPYC, Intel Xeon).", "r²SCAN+rVV10 relaxation of a slab in our DFT code, 3 runs (80 to 160 atoms): 65 to 517 s each on 16 vCPUs (Intel Xeon).", "r²SCAN+rVV10 single point of a slab in our DFT code, 3 runs (80 to 160 atoms): 25 to 112 s each on 16 vCPUs (AMD EPYC, Intel Xeon)."]}